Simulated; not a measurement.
{"series": "Pairs of Sn on a site of In with a defect on a site of O in bixbyite In2O3, at the charge 0", "what_changes": "the partner", "about": "These values are gathered from the members' own records, and the series may have further members that aren't given here. A pair of members is compared in the methods that have both. The methods disagree on it if two put it in opposite orders, each by more than any stated margin, and it's otherwise too close to tell if one is within that margin. Signs are counted likewise. A percentage is null where the mean size is within the margin. Agreement between methods doesn't show that they're right.", "quantities": [{"quantity": "the relaxation volume, in Å³", "methods_and_checks": ["Plane-wave PAW DFT, from supercells' stresses, with each method on its own lattice. Against measurements, and as a share of their mean size, HSE06 missed the volumes of 12 dopants in Si, Ge, GaAs and diamond by 20% on average, the pressure shifts of 16 levels in Si, Ge, GaAs and InP by 19%, and the traceless dipoles of 6 defects in Si and diamond by 26%, with every clear sign right. Most of those levels' shifts are largely the band's own. No other host was checked, and so no oxide or nitride."], "members": [{"member": "C on a site of O", "HSE06": 3.4, "DD-r²SCAN": 3.3, "r²SCAN": 3.4}, {"member": "N on a site of O", "HSE06": -0.3, "DD-r²SCAN": -0.3, "r²SCAN": -0.2}], "agreement": {"margin": 0.7, "all methods": {"on_each_member's_sign": {"agree": 1, "disagree": 0, "too_close_to_tell": 1}, "on_each_pair's_order": {"agree": 1, "disagree": 0}}, "DD-r²SCAN against HSE06": {"on_each_member's_sign": {"agree": 1, "disagree": 0, "too_close_to_tell": 1}, "on_each_pair's_order": {"agree": 1, "disagree": 0}, "mean_difference": -0.05, "mean_absolute_difference_as_percent_of_the_mean_size": 2.7, "mean_absolute_difference_in_changes_between_members_as_percent_of_their_mean_size": 2.7}, "r²SCAN against HSE06": {"on_each_member's_sign": {"agree": 1, "disagree": 0, "too_close_to_tell": 1}, "on_each_pair's_order": {"agree": 1, "disagree": 0}, "mean_difference": 0.05, "mean_absolute_difference_as_percent_of_the_mean_size": 2.7, "mean_absolute_difference_in_changes_between_members_as_percent_of_their_mean_size": 2.7}}}]}